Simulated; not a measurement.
{"property": "nucleation of a metal on a surface: a small cluster, flat against heaped", "metal": "Al", "atoms": 6, "substrate": "monolayer 1T-PtSe₂", "series": ["Al clusters on monolayer 1T-PtSe₂, by the number of atoms", "Clusters of 6 atoms on monolayer 1T-PtSe₂, by the metal", "Clusters of 6 Al atoms, by the substrate"], "slab": "It's one free-standing layer. Its cell has 48 atoms.", "method": "Plane-wave PAW DFT, with a dipole correction, a 2×2 k-mesh and 0.03 eV of Gaussian smearing, from which the energies are extrapolated to none. r²SCAN+rVV10 (cutoff 570 eV) chose the structures. PBEsol (420 eV) and rev-vdW-DF2 (420 eV) relaxed those again wherever they give a value, with no wider search. Each of these has its own lattice constant. HSE06+D3(BJ) (420 eV) gives single points on r²SCAN+rVV10's structures. In the DFT code each final energy had a search for lower electronic states with collinear spins, which doesn't try every magnetic order. There is no spin–orbit, zero-point or thermal term, and no vibrations were calculated. The free atom is in each method's lowest state, which needn't be the real atom's.", "search": "The learned potentials PET-MAD-S v1.6.0 and PET-OMat-S v1.0.0 (with D3) and a third one relaxed 490 random, grown and altered starts, and any that split or came within 4.3 Å of its periodic image was dropped. r²SCAN+rVV10 at 450 eV on a 1×1 k-mesh shifted off Γ began to relax 24 of their low structures, and went on with 8, of which 4 had the full settings. A potential also chose some of the relaxations' steps, but every structure here ends on DFT's own forces (at most 0.06 eV/Å, or 0.08 in the other relaxed methods).", "definitions": "A cluster is heaped if an atom sits on top of others, or stands over 1.2 Å above one and clearly further from the slab, so an upright one counts. Any other is called flat, and can be tilted, puckered or even three-dimensional. Either may be a saddle. One under which a bond of the slab has parted counts apart, as reacted. Reactions, alloying and defects weren't searched for. But for their difference, the energies are of the lower of flat and heaped, and a positive binding is a gain.", "known_errors": "This method missed our own marks against measurements. In r²SCAN+rVV10, dimers' binding on metals had a median error of 47% (0.09 eV; always guessing the measured median gives 34%), too strong in 6 of 14, with the right sign in 10 of 11 changes over 0.1 eV. Lone atoms' binding, nearly all on metals, had a median error of 26% (0.53 eV; always guessing the measured median gives 15%), too strong in 21 of 26, with the right sign in 48 of 62 changes over 0.1 eV. Whether the flat cluster of six is the lower gave the observed wetting in 50 of 59 pairs, and wrongly said 'wets' in 9 and 'does not wet' in 0, while guessing that metals alone are wetted gets 50. No nitride, silica or passivated face was among these. A search of twice the effort from another seed, on 25 random pairs of this sort, ended over 0.1 eV lower for 8 of 129 structures and as much higher for 1 (by at most 1.2 eV, or 11% of that one's binding against free atoms). It found 6 forms that the first hadn't, and missed 3. With a denser mesh (and a metal one layer thicker) or a wider sheet, the binding per atom of 12 clusters of four against free atoms moved by at most 0.09 eV (2%). Heaped less flat moved by at most 0.11 eV (10% of its mean size), but for one case whose new search missed the lowest heap, by 2.0 eV.", "doubts": ["Some of these results are doubtful; see the notes after them."], "energies_eV": {"heaped less flat, for the whole cluster (positive if flat is lower)": {"r²SCAN+rVV10": -0.03, "PBEsol": -0.45, "rev-vdW-DF2": -0.05, "HSE06+D3(BJ)": 0.36}, "binding per atom, against lone adatoms": {"r²SCAN+rVV10": 0.58, "PBEsol": 0.47, "rev-vdW-DF2": 0.36, "HSE06+D3(BJ)": 0.77}, "binding of the last atom, against a lone adatom": {"r²SCAN+rVV10": 0.92, "PBEsol": 0.81, "rev-vdW-DF2": 0.58}, "energy per atom over the bulk metal": {"r²SCAN+rVV10": 1.14, "PBEsol": 1.09, "rev-vdW-DF2": 0.95}, "binding per atom, against free atoms": {"r²SCAN+rVV10": 2.6, "PBEsol": 2.72, "rev-vdW-DF2": 2.4, "HSE06+D3(BJ)": 2.72}, "binding against two clusters, of 4 and 2 atoms": {"r²SCAN+rVV10": 1.42, "PBEsol": 1.03, "rev-vdW-DF2": 0.91, "HSE06+D3(BJ)": 2.05}, "binding against two clusters, of 3 and 3 atoms": {"r²SCAN+rVV10": 1.5, "PBEsol": 1.34, "rev-vdW-DF2": 1.1}}, "agreement_on_the_sign": {"heaped less flat, for the whole cluster (positive if flat is lower)": "the methods disagree", "binding per atom, against lone adatoms": "all 4 methods agree"}, "reacted_over_the_lowest_intact_in_r²SCAN+rVV10_eV": -3.73, "structures_in_r²SCAN+rVV10": {"surface_cell_ang": [[14.74, 0.0], [7.37, 12.76]], "flat": {"shape": "planar", "raised_atoms": 0, "distances_between_neighbours_ang": [2.53, 2.53, 2.53, 2.56, 2.56, 2.56], "each_atom's_nearest_in_the_slab_ang": ["Se 2.51, Se 2.75", "Se 2.51, Se 2.75", "Se 2.51, Se 2.74", "Se 2.51, Se 2.74", "Se 2.51, Se 2.74", "Se 2.51, Se 2.74"], "heights_over_the_clean_slab's_highest_atom_but_H_ang": [2.17, 2.18, 2.17, 2.17, 2.17, 2.17], "largest_move_of_a_slab_atom_but_H_ang": 1.15, "atoms'_Hirshfeld_moments_muB": [0.0, 0.0, 0.0, 0.0, 0.0, 0.0], "moment_of_the_cell_muB": 0.0, "highest_filled_and_lowest_empty_level_on_the_mesh_from_the_vacuum_eV": [-4.28, -3.8], "binding_within_the_cluster_lifted_off_and_frozen_eV": 9.81, "binding_of_that_frozen_cluster_to_the_slab_eV": 5.74, "distance_to_its_periodic_image_ang": 9.6, "atoms_from_its_middle_ang": ["Al 2.55 0.01 0.00", "Al -1.27 -2.21 0.00", "Al -1.28 2.20 0.00", "Al -2.54 0.01 0.00", "Al 1.28 2.20 0.00", "Al 1.27 -2.20 0.00"], "nearest_slab_atoms_ang": ["Se 1.83 -3.11 -2.28", "Se -1.77 3.14 -2.28", "Se 3.61 -0.03 -2.28", "Se 1.78 3.14 -2.28", "Se -3.60 -0.03 -2.28", "Se -1.83 -3.10 -2.28", "Se 0.00 0.00 -1.02"]}, "heaped": {"shape": "three-dimensional", "raised_atoms": 2, "distances_between_neighbours_ang": [2.54, 2.56, 2.58, 2.64, 2.64, 2.7, 3.03, 3.1, 3.47], "each_atom's_nearest_in_the_slab_ang": ["Se 3.25", "Se 2.47, Pt 2.49, Se 2.59, Se 2.65", "Se 2.44, Se 2.56", "Se 2.44, Se 2.62", "Se 4.29", "Se 2.47, Pt 2.50, Se 2.58, Se 2.64"], "heights_over_the_clean_slab's_highest_atom_but_H_ang": [2.66, 1.05, 2.14, 2.2, 4.23, 1.07], "largest_move_of_a_slab_atom_but_H_ang": 0.63, "bader_charge_e": 4.59, "atoms'_Hirshfeld_moments_muB": [0.0, 0.0, 0.0, 0.0, 0.0, 0.0], "moment_of_the_cell_muB": -0.5, "work_function_eV": 4.36, "binding_within_the_cluster_lifted_off_and_frozen_eV": 10.1, "binding_of_that_frozen_cluster_to_the_slab_eV": 5.47, "distance_to_its_periodic_image_ang": 9.9, "atoms_from_its_middle_ang": ["Al 0.73 -0.44 0.44", "Al 0.86 -2.53 -1.18", "Al -0.95 2.11 -0.09", "Al -2.26 -0.24 -0.02", "Al -1.01 0.64 2.01", "Al 2.63 0.46 -1.16"], "nearest_slab_atoms_ang": ["Se 0.72 1.87 -1.85", "Se -1.31 -1.57 -1.84", "Pt 1.16 -2.80 -3.63", "Pt 2.98 0.35 -3.63", "Se -2.83 1.64 -1.75", "Se 4.76 1.49 -2.19", "Se 1.07 -4.90 -2.19", "Se 3.12 -1.83 -2.36"]}, "reacted": {"shape": "three-dimensional", "distances_between_neighbours_ang": [2.56, 2.56, 2.65, 2.65, 2.7, 2.71, 2.79, 2.79, 2.91, 2.91, 2.92, 2.94], "each_atom's_nearest_in_the_slab_ang": ["Se 2.48, Se 2.56, Pt 2.64", "Pt 2.45, Pt 2.45, Pt 2.50", "Se 2.54", "Se 2.42, Se 2.44", "Se 2.48, Se 2.56, Pt 2.64", "Se 2.42, Se 2.44"], "heights_over_the_clean_slab's_highest_atom_but_H_ang": [1.36, -0.11, 2.73, 1.55, 1.36, 1.55], "slab_bonds_parted": {"Pt–Se": 3}, "largest_move_of_a_slab_atom_but_H_ang": 3.8, "atoms'_Hirshfeld_moments_muB": [0.0, 0.0, 0.0, 0.0, 0.0, 0.0], "moment_of_the_cell_muB": 0.0, "work_function_eV": 4.28, "distance_to_its_periodic_image_ang": 10.5, "atoms_from_its_middle_ang": ["Al -0.13 2.39 -0.05", "Al 0.05 0.03 -1.52", "Al 0.64 0.37 1.32", "Al -2.02 0.53 0.14", "Al 2.00 -1.31 -0.05", "Al -0.55 -2.02 0.15"], "nearest_slab_atoms_ang": ["Se -1.46 -0.84 2.06", "Se -1.96 -3.43 -1.25", "Se -3.95 0.02 -1.25", "Pt 1.87 -1.16 -2.67", "Pt -0.07 2.19 -2.67", "Se -1.97 3.36 -1.40", "Se 1.93 -3.39 -1.40", "Pt -1.98 -1.14 -2.39", "Se 1.83 3.31 -1.40", "Se 3.78 -0.07 -1.40", "Se 1.69 0.98 -3.93", "Se -0.14 -2.08 -3.80", "Se -1.87 0.92 -3.80"]}}, "states_in_HSE06+D3(BJ)": {"flat": {"moment_of_the_cell_muB": 0.0, "highest_filled_and_lowest_empty_level_on_the_mesh_from_the_vacuum_eV": [-4.36, -3.63]}, "heaped": {"moment_of_the_cell_muB": 1.5, "work_function_eV": 4.27}, "clean slab": {"band_edges_from_the_vacuum_on_a_3x3_mesh_through_Gamma_eV": [-6.08, -4.12]}, "D3's_part_of_heaped_less_flat_which_can_jump_with_coordination_eV": -0.04}, "lone_adatom": {"binding_against_the_free_atom_eV": {"r²SCAN+rVV10": 2.02, "PBEsol": 2.25, "rev-vdW-DF2": 2.04, "HSE06+D3(BJ)": 1.95}, "in_r²SCAN+rVV10": {"each_atom's_nearest_in_the_slab_ang": ["Se 2.66, Se 2.67, Se 2.67, Pt 2.92"], "heights_over_the_clean_slab's_highest_atom_but_H_ang": [1.64], "largest_move_of_a_slab_atom_but_H_ang": 0.09, "bader_charge_e": 0.99, "atoms'_Hirshfeld_moments_muB": [0.0], "moment_of_the_cell_muB": 0.0, "work_function_eV": 4.43}}, "free_atom's_unpaired_electrons": {"r²SCAN+rVV10": 1.0, "PBEsol": 1.0, "rev-vdW-DF2": 1.0, "HSE06+D3(BJ)": 1.0}, "bulk_metal_cohesive_energy_eV": {"r²SCAN+rVV10": 3.74, "PBEsol": 3.81, "rev-vdW-DF2": 3.35}, "clean_slab_in_r²SCAN+rVV10": {"band_edges_from_the_vacuum_on_a_3x3_mesh_through_Gamma_eV": [-5.95, -4.36]}, "other_runs": "Those of the lone adatom, the clean slab and the other references are in this pair's record of two atoms, and each smaller cluster's in its own.", "notes_on_the_results": {"doubts": ["With 6 Al a learned potential gave a lower structure that came too near its periodic image, such as an endless chain, so a larger cell may hold a lower and longer shape.", "With 2, 3, 4, 5 and 6 Al a reacted structure lies lower in r²SCAN+rVV10, so the intact ones that the energies use are only metastable.", "The program questioned the state or energy of the flat cluster of 5 in PBEsol (unconfirmed_state)."]}, "run_times": ["relaxations with a learned potential, and not DFT, 5 runs (54 atoms): 1 to 20 s each on one shared H100.", "search for a cluster's structures on the learned potential PET-MAD-S v1.6.0 (54 atoms): 309 s on 8 vCPUs (AMD EPYC).", "search for a cluster's structures on the learned potential PET-OMat-S v1.0.0 (54 atoms): 232 s on 8 vCPUs (Intel Xeon).", "r²SCAN+rVV10 points of a first look at a cluster, in the DFT code, 9 runs (54 atoms): 129 to 418 s each on 8 vCPUs (AMD EPYC, AMD EPYC 9755, Intel Xeon).", "r²SCAN+rVV10 points of a first look at a cluster (first steps chosen on PET-MAD-S v1.6.0, corrected to them), in the DFT code, 7 runs (54 atoms): 120 to 528 s each on 8 vCPUs (AMD EPYC, AMD EPYC 9755, Intel Xeon).", "r²SCAN+rVV10 points of a first look at a cluster (first steps chosen on PET-OMat-S v1.0.0, corrected to them), in the DFT code, 8 runs (54 atoms): 131 to 335 s each on 8 vCPUs (AMD EPYC, Intel Xeon).", "r²SCAN+rVV10 points that relax a cluster (first steps chosen on PET-MAD-S v1.6.0, corrected to them), in the DFT code, 2 runs (54 atoms): 123 to 445 s each on 8 vCPUs (AMD EPYC, AMD EPYC 9755).", "r²SCAN+rVV10 points that relax a cluster, in the DFT code, 3 runs (54 atoms): 87 to 126 s each on 8 vCPUs (AMD EPYC 9755).", "r²SCAN+rVV10 points that relax a cluster (first steps chosen on PET-OMat-S v1.0.0, corrected to them), in the DFT code, 3 runs (54 atoms): 194 to 437 s each on 8 vCPUs (AMD EPYC 9755, Intel Xeon).", "r²SCAN+rVV10 points that relax a cluster, with the search for lower states, in the DFT code (54 atoms): 1,227 s on 16 vCPUs (AMD EPYC 9755).", "r²SCAN+rVV10 points that relax a cluster, with the search for lower states (first steps chosen on PET-MAD-S v1.6.0, corrected to them), in the DFT code, 2 runs (54 atoms): 787 to 2,195 s each on 16 vCPUs (AMD EPYC 9755, Intel Xeon).", "r²SCAN+rVV10 points that relax a cluster, with the search for lower states (first steps chosen on PET-OMat-S v1.0.0, corrected to them), in the DFT code (54 atoms): 612 s on 16 vCPUs (AMD EPYC).", "PBEsol points that relax a cluster, with the search for lower states, in the DFT code (54 atoms): 201 s on 16 vCPUs (AMD EPYC).", "rev-vdW-DF2 points that relax a cluster, with the search for lower states, in the DFT code (54 atoms): 288 s on 16 vCPUs (AMD EPYC).", "HSE06+D3(BJ) single point of a cluster on its slab, with the search for lower states, in the DFT code (54 atoms): 48 s on one H100.", "r²SCAN+rVV10 single points of a cluster lifted off its slab, with the search for lower states, in the DFT code, 2 runs (6 atoms): 529 to 538 s each on 8 vCPUs (Intel Xeon).", "PBEsol points that relax a cluster, with the search for lower states (first steps chosen on PET-MAD-S v1.6.0, corrected to them), in the DFT code (54 atoms): 505 s on 16 vCPUs (AMD EPYC).", "rev-vdW-DF2 points that relax a cluster, with the search for lower states (first steps chosen on PET-MAD-S v1.6.0, corrected to them), in the DFT code (54 atoms): 384 s on 16 vCPUs (AMD EPYC).", "HSE06+D3(BJ) single point of a cluster on its slab, with the search for lower states, in the DFT code (54 atoms): 4,763 s on 32 vCPUs (AMD EPYC)."]}